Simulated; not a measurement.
{"material": "C2/m Ni₃Sn₄(001) on Pnma GaO₂H(100)", "family": "metals on semiconductors and insulators", "design": {"substrate": "GaO2H", "film": "Ni3Sn4", "fit": 1}, "method": "One abrupt interface between two stoichiometric slabs in vacuum, at 0 K, with the film strained to the substrate. Indices are on the axes of each space group's standard setting. Each crystal was relaxed beforehand in r²SCAN+rVV10 in VASP. The learned potential PET-MAD ranked its faces and endings, and with D3 chose the arrangement, and but for magnetic metals and some other magnets set the film's thinning and inner displacements and each slab's far face, which DFT holds as they are. r²SCAN+rVV10 in our DFT code (PAW, 480 eV, dipole correction) relaxed up to 6 Å on each side of the interface, and the same atoms of each slab alone, for up to three pairs of endings. The values are those of the pair with the highest work of separation less the cost of its two cuts, which is the potential's less what the bare slabs gain in DFT. Band edges are those of the unstrained bulk crystals in HSE06, plus any spin–orbit shift from r²SCAN in VASP, lined up by the atoms' potentials in each slab's middle, and followed to the interface along any field there.", "check_against_measurements": {"summary": "The barriers were compared with published measurements on 249 pairs, whatever face was measured and with a pair's two barriers related by its measured gap, and were 0.45 eV off for electrons and 0.53 for holes (root mean square), with the largest misses on wide gaps. Their differences between two substrates under one metal beat predicting none, though for electrons only narrowly without the gaps of over 5 eV, but those between two metals on one substrate didn't: they were 0.44 eV off against 0.38, though 70% of those measured at 0.2 eV or more had the right sign. The works were compared with those of 62 pairs, mostly from liquid drops on ceramics or glass and then raised by 28% (the median by which the solid metals' calculated surface energies exceed their liquids' measured surface tensions), and were 0.76 J/m² too high on average, most of all on nitrides, SiC and diamond, and their differences were worse than predicting none (1.04 against 0.54 J/m²). The dipole is unchecked. Where two metals' barriers were calculated to differ by 0.65 eV or more, the measured difference was typically a third of that, so a ranking of metals is the calculation's, and may not hold in real contacts. The 25 electron barriers that were calculated at 0.6 eV or less, with 1.5 eV or more for holes, were 0.5 eV too low on average. About a fifth of the library was added after this comparison: most of its magnets, ordered alloys and semimetals, every crystal of over 24 atoms, and those with Pr, Nd or a noble gas. Eleven electron barriers with those metals, seven of them Cr's, were then 0.77 eV off, or 0.43 without Cr on BN, which was 2.2 eV too low. Three more were stopped unfinished.", "properties": {"electron barrier": {"bar": "missed, with an error in a change of substrate of 0.63 eV, against a bar of 0.40 and 1.31 for predicting no change", "least_change_taken_as_resolved": "0.65 eV"}, "hole barrier": {"bar": "missed, with an error in a change of substrate of 0.80 eV, against a bar of 0.40 and 1.71 for predicting no change", "least_change_taken_as_resolved": "0.8 eV"}}, "failed": {"a barrier's change between two metals on one substrate": "an error of 0.44 eV, against a bar of 0.40 and 0.38 for predicting no change", "work of separation": "an error in a change of 1.04 J/m², against a bar of 0.45 and 0.54 for predicting no change"}}, "known_limit": "Against measurements of liquid metals on crystals with a gap, this method's works of separation did worse than predicting no change. They are those of ideal, clean faces, and can be many times the measured ones, above all on diamond, SiC and nitrides.", "warnings": ["Nothing tests how far the two crystals would react in time, or whether this interface could be grown. Other faces, endings or oxygen contents can give very different values."], "substrate": {"formula": "GaO2H", "space_group": "Pnma", "lattice_lengths_A": [9.763, 2.968, 4.479], "face": "(100)", "cells_in_the_ending": 1, "outer_planes_before_relaxing": "O, H at 0.3 Å, Ga at 0.8 Å, O at 1.3 Å", "on_the_relaxed_bare_face": "each element's outermost atom lies at a depth of 0.0 Å for O, 0.1 Å for H and 1.0 Å for Ga", "hse06_gap_eV": 5.52, "r2scan_rvv10_gap_without_spin_orbit_coupling_eV": 4.35, "spin_orbit_coupling_included": true, "bare_ionisation_energy_eV": 8.7, "bare_electron_affinity_eV": 3.17}, "film": {"formula": "Ni3Sn4", "space_group": "C2/m", "lattice_lengths_A": [12.135, 4.041, 5.201], "face": "(001)", "cells_in_the_ending": 1, "outer_planes_before_relaxing": "NiSn, Sn at 0.7 Å, Ni at 1.7 Å, Sn at 2.6 Å", "on_the_relaxed_bare_face": "each element's outermost atom lies at a depth of 0.0 Å for Sn and 0.1 Å for Ni", "note": "The lattice lengths are the unstrained crystal's, and the bare levels the strained film's.", "bare_work_function_eV": 4.41}, "fit": "3 cells of Ni₃Sn₄(001) on 6 of GaO₂H(100), with [130] along [010], in 79.8 Å² and 255 atoms; the film is strained by +4.5% and +3.8% in the plane and −2.9% along its normal", "values": {"electron_barrier_eV": 0.62, "hole_barrier_eV": 4.91, "work_of_separation_J_per_m2": 0.45, "shortest_distance_across_A": 2.22, "interface_dipole_eV": 0.62}, "standard_errors": {}, "definitions": {"electron_barrier_eV": "The substrate's conduction edge less the Fermi level.", "hole_barrier_eV": "The Fermi level less the substrate's valence edge.", "work_of_separation_J_per_m2": "The energy to part the interface into two relaxed slabs, with the film still strained.", "shortest_distance_across_A": "The shortest distance between an atom of the substrate and one of the film.", "interface_dipole_eV": "How far joining raises the film's levels against the substrate's, from where a common vacuum level puts them."}, "search": ["the learned potential PET-MAD, with D3's dispersion, relaxed 32 placings, and has a work of separation of 0.62 J/m² for this one", "GaO₂H ends, before relaxing and in one cell of its face, in O, H at 0.3 Å, Ga at 0.8 Å, O at 1.3 Å", "Ni₃Sn₄ ends, before relaxing and in one cell of its face, in NiSn, Sn at 0.7 Å, Ni at 1.7 Å, Sn at 2.6 Å"], "other_endings": [], "bonding": "shortest distance across 2.22 Å (Ni–O, the film's atom first); contacts within 1.17 times their covalent radii and 0.7 Å of both atoms' shortest: Ni–O 2.5 per nm² at 2.22 Å", "structure": {"cell_A": [[8.904, 0.0, 0.0], [0.0, 8.958, 0.0], [0.0, 0.0, 48.0]], "symbols": "O H Ga O O Ga H O O H Ga O O Ga H O O H Ga O O Ga H O O H Ga O O Ga H O O H Ga O O Ga H O O H Ga O O Ga H O O H Ga O O Ga H O O H Ga O O Ga H O O H Ga O O Ga H O O H Ga O O Ga H O O H Ga O O Ga H O O H Ga O O Ga H O O H Ga O O Ga H O O H Ga O O Ga H O O H Ga O O Ga H O O H Ga O O Ga H O O H Ga O O Ga H O O H Ga O O Ga H O O H Ga O O Ga H O O H Ga O O Ga H O O H Ga O O Ga H O O H Ga O O Ga H O O H Ga O O Ga H O O H Ga O O Ga H O Ni Sn Sn Ni Sn Sn Ni Ni Sn Sn Ni Sn Sn Ni Ni Sn Sn Ni Sn Sn Ni Ni Sn Sn Ni Sn Sn Ni Ni Sn Sn Ni Sn Sn Ni Ni Sn Sn Ni Sn Sn Ni Ni Sn Sn Ni Sn Sn Ni Ni Sn Sn Ni Sn Sn Ni Ni Sn Sn Ni Sn Sn Ni", "substrate_atoms": 192, "positions_from_the_learned_potential_A": [[0.74, 0.6, 7.27], [0.74, 1.56, 7.43], [2.23, 4.25, 8.26], [0.74, 3.04, 8.64], [2.22, 0.85, 9.82], [0.74, 2.0, 10.26], [2.23, 4.06, 10.79], [2.23, 3.12, 11.12], [0.74, 1.35, 12.22], [0.74, 0.41, 12.57], [2.23, 2.48, 13.07], [0.74, 3.61, 13.56], [2.23, 1.37, 14.66], [0.74, 0.24, 15.16], [2.23, 2.65, 15.66], [2.23, 3.59, 16.01], [0.74, 0.89, 17.1], [0.74, 1.83, 17.45], [2.23, 4.24, 17.95], [0.74, 3.1, 18.44], [2.23, 0.86, 19.55], [0.74, 2.0, 20.04], [2.23, 4.07, 20.54], [2.23, 3.13, 20.89], [0.74, 1.36, 22.01], [0.74, 0.41, 22.3], [2.23, 2.51, 22.81], [0.74, 3.62, 23.32], [2.23, 1.45, 24.46], [0.74, 0.28, 24.8], [2.22, 2.83, 25.48], [2.21, 3.77, 25.78], [0.74, 5.08, 7.27], [0.74, 6.04, 7.43], [2.23, 8.73, 8.26], [0.74, 7.52, 8.64], [2.22, 5.33, 9.82], [0.74, 6.48, 10.26], [2.23, 8.54, 10.79], [2.23, 7.6, 11.12], [0.74, 5.83, 12.22], [0.74, 4.89, 12.57], [2.23, 6.96, 13.07], [0.74, 8.09, 13.56], [2.23, 5.85, 14.66], [0.74, 4.72, 15.16], [2.23, 7.13, 15.66], [2.23, 8.07, 16.01], [0.74, 5.37, 17.1], [0.74, 6.31, 17.45], [2.23, 8.72, 17.95], [0.74, 7.58, 18.44], [2.23, 5.34, 19.55], [0.74, 6.48, 20.04], [2.23, 8.55, 20.54], [2.23, 7.61, 20.89], [0.74, 5.84, 22.03], [0.74, 4.89, 22.34], [2.22, 6.95, 22.83], [0.73, 8.09, 23.34], [2.23, 5.93, 24.52], [0.75, 4.73, 24.86], [2.23, 7.38, 25.63], [2.23, 8.35, 25.81], [3.71, 0.6, 7.27], [3.71, 1.56, 7.43], [5.19, 4.25, 8.26], [3.71, 3.04, 8.64], [5.19, 0.85, 9.82], [3.71, 2.0, 10.26], [5.19, 4.06, 10.79], [5.19, 3.12, 11.12], [3.71, 1.35, 12.22], [3.71, 0.41, 12.57], [5.19, 2.48, 13.07], [3.71, 3.61, 13.56], [5.19, 1.37, 14.66], [3.71, 0.24, 15.16], [5.19, 2.65, 15.66], [5.19, 3.59, 16.01], [3.71, 0.89, 17.1], [3.71, 1.83, 17.45], [5.19, 4.24, 17.95], [3.71, 3.1, 18.44], [5.19, 0.86, 19.55], [3.71, 2.0, 20.04], [5.19, 4.07, 20.54], [5.19, 3.13, 20.89], [3.71, 1.37, 22.01], [3.71, 0.42, 22.3], [5.19, 2.5, 22.8], [3.71, 3.62, 23.33], [5.19, 1.46, 24.47], [3.72, 0.25, 24.8], [5.2, 2.77, 25.47], [5.21, 3.69, 25.88], [3.71, 5.08, 7.27], [3.71, 6.04, 7.43], [5.19, 8.73, 8.26], [3.71, 7.52, 8.64], [5.19, 5.33, 9.82], [3.71, 6.48, 10.26], [5.19, 8.54, 10.79], [5.19, 7.6, 11.12], [3.71, 5.83, 12.22], [3.71, 4.89, 12.57], [5.19, 6.96, 13.07], [3.71, 8.09, 13.56], [5.19, 5.85, 14.66], [3.71, 4.72, 15.16], [5.19, 7.13, 15.66], [5.19, 8.07, 16.01], [3.71, 5.37, 17.1], [3.71, 6.31, 17.45], [5.19, 8.72, 17.95], [3.71, 7.58, 18.44], [5.19, 5.34, 19.55], [3.71, 6.48, 20.04], [5.19, 8.55, 20.54], [5.19, 7.61, 20.89], [3.71, 5.84, 22.03], [3.71, 4.89, 22.35], [5.19, 6.94, 22.83], [3.71, 8.09, 23.31], [5.19, 5.87, 24.53], [3.7, 4.71, 24.89], [5.18, 7.37, 25.59], [5.18, 8.33, 25.79], [6.68, 0.6, 7.27], [6.68, 1.56, 7.43], [8.16, 4.25, 8.26], [6.68, 3.04, 8.64], [8.16, 0.85, 9.82], [6.68, 2.0, 10.26], [8.16, 4.06, 10.79], [8.16, 3.12, 11.12], [6.68, 1.35, 12.22], [6.68, 0.41, 12.57], [8.16, 2.48, 13.07], [6.68, 3.61, 13.56], [8.16, 1.37, 14.66], [6.68, 0.24, 15.16], [8.16, 2.65, 15.66], [8.16, 3.59, 16.01], [6.68, 0.89, 17.1], [6.68, 1.83, 17.45], [8.16, 4.24, 17.95], [6.68, 3.1, 18.44], [8.16, 0.86, 19.55], [6.68, 2.0, 20.04], [8.16, 4.07, 20.54], [8.16, 3.13, 20.89], [6.68, 1.36, 22.01], [6.68, 0.41, 22.31], [8.16, 2.5, 22.79], [6.68, 3.61, 23.33], [8.15, 1.45, 24.45], [6.66, 0.26, 24.83], [8.18, 2.8, 25.41], [8.17, 3.71, 25.83], [6.68, 5.08, 7.27], [6.68, 6.04, 7.43], [8.16, 8.73, 8.26], [6.68, 7.52, 8.64], [8.16, 5.33, 9.82], [6.68, 6.48, 10.26], [8.16, 8.54, 10.79], [8.16, 7.6, 11.12], [6.68, 5.83, 12.22], [6.68, 4.89, 12.57], [8.16, 6.96, 13.07], [6.68, 8.09, 13.56], [8.16, 5.85, 14.66], [6.68, 4.72, 15.16], [8.16, 7.13, 15.66], [8.16, 8.07, 16.01], [6.68, 5.37, 17.1], [6.68, 6.31, 17.45], [8.16, 8.72, 17.95], [6.68, 7.58, 18.44], [8.16, 5.34, 19.55], [6.68, 6.48, 20.04], [8.16, 8.55, 20.54], [8.16, 7.61, 20.89], [6.68, 5.84, 22.03], [6.68, 4.89, 22.35], [8.16, 6.94, 22.85], [6.68, 8.08, 23.34], [8.16, 5.9, 24.54], [6.68, 4.69, 24.87], [8.16, 7.49, 25.9], [8.15, 8.47, 25.96], [6.44, 4.39, 40.71], [6.85, 1.81, 40.73], [3.16, 1.07, 40.34], [4.85, 2.78, 39.36], [6.6, 4.54, 38.3], [5.98, 0.93, 37.82], [3.31, 1.24, 37.65], [4.48, 8.38, 36.07], [7.71, 2.68, 35.95], [4.16, 2.09, 35.34], [5.86, 3.82, 34.42], [4.6, 8.54, 33.5], [6.98, 1.98, 32.89], [4.28, 2.25, 32.78], [5.45, 0.45, 31.19], [2.77, 0.77, 31.07], [5.09, 3.08, 30.45], [6.85, 4.82, 29.48], [5.52, 0.6, 28.52], [7.8, 2.82, 28.13], [5.23, 3.27, 27.96], [0.51, 1.4, 40.71], [0.91, 7.78, 40.73], [6.12, 7.04, 40.34], [7.82, 8.75, 39.36], [0.66, 1.56, 38.3], [0.04, 6.9, 37.82], [6.28, 7.21, 37.65], [7.45, 5.4, 36.07], [1.78, 8.65, 35.95], [7.12, 8.06, 35.34], [8.83, 0.84, 34.42], [7.57, 5.55, 33.5], [1.05, 7.95, 32.89], [7.25, 8.22, 32.78], [8.41, 6.4, 31.2], [5.75, 6.7, 31.05], [8.03, 0.06, 30.43], [0.91, 1.86, 29.4], [8.64, 6.41, 28.56], [1.88, 8.73, 28.25], [8.21, 0.18, 27.96], [3.48, 7.37, 40.71], [3.88, 4.79, 40.73], [0.19, 4.06, 40.34], [1.88, 5.77, 39.36], [3.63, 7.53, 38.3], [3.01, 3.91, 37.82], [0.35, 4.22, 37.65], [1.51, 2.41, 36.07], [4.75, 5.66, 35.95], [1.19, 5.07, 35.34], [2.89, 6.81, 34.42], [1.63, 2.57, 33.5], [4.02, 4.97, 32.89], [1.31, 5.23, 32.78], [2.47, 3.42, 31.22], [8.71, 3.71, 31.04], [2.17, 6.07, 30.59], [3.88, 7.85, 29.55], [2.6, 3.59, 28.53], [4.87, 5.89, 28.19], [2.32, 6.17, 28.18]], "relaxed_positions_A": [[0.74, 0.6, 7.27], [0.74, 1.56, 7.43], [2.23, 4.25, 8.26], [0.74, 3.04, 8.64], [2.22, 0.85, 9.82], [0.74, 2.0, 10.26], [2.23, 4.06, 10.79], [2.23, 3.12, 11.12], [0.74, 1.35, 12.22], [0.74, 0.41, 12.57], [2.23, 2.48, 13.07], [0.74, 3.61, 13.56], [2.23, 1.37, 14.66], [0.74, 0.24, 15.16], [2.23, 2.65, 15.66], [2.23, 3.59, 16.01], [0.74, 0.89, 17.1], [0.74, 1.83, 17.45], [2.23, 4.24, 17.95], [0.74, 3.1, 18.44], [2.23, 0.86, 19.55], [0.74, 2.0, 20.04], [2.23, 4.07, 20.54], [2.23, 3.13, 20.89], [0.75, 1.37, 21.98], [0.74, 0.42, 22.28], [2.24, 2.51, 22.84], [0.74, 3.62, 23.3], [2.23, 1.4, 24.42], [0.74, 0.24, 24.82], [2.22, 2.81, 25.48], [2.21, 3.75, 25.77], [0.74, 5.08, 7.27], [0.74, 6.04, 7.43], [2.23, 8.73, 8.26], [0.74, 7.52, 8.64], [2.22, 5.33, 9.82], [0.74, 6.48, 10.26], [2.23, 8.54, 10.79], [2.23, 7.6, 11.12], [0.74, 5.83, 12.22], [0.74, 4.89, 12.57], [2.23, 6.96, 13.07], [0.74, 8.09, 13.56], [2.23, 5.85, 14.66], [0.74, 4.72, 15.16], [2.23, 7.13, 15.66], [2.23, 8.07, 16.01], [0.74, 5.37, 17.1], [0.74, 6.31, 17.45], [2.23, 8.72, 17.95], [0.74, 7.58, 18.44], [2.23, 5.34, 19.55], [0.74, 6.48, 20.04], [2.23, 8.55, 20.54], [2.23, 7.61, 20.89], [0.74, 5.84, 21.99], [0.74, 4.89, 22.33], [2.23, 6.93, 22.85], [0.74, 8.08, 23.31], [2.23, 5.89, 24.47], [0.75, 4.71, 24.89], [2.23, 7.36, 25.72], [2.23, 8.35, 25.82], [3.71, 0.6, 7.27], [3.71, 1.56, 7.43], [5.19, 4.25, 8.26], [3.71, 3.04, 8.64], [5.19, 0.85, 9.82], [3.71, 2.0, 10.26], [5.19, 4.06, 10.79], [5.19, 3.12, 11.12], [3.71, 1.35, 12.22], [3.71, 0.41, 12.57], [5.19, 2.48, 13.07], [3.71, 3.61, 13.56], [5.19, 1.37, 14.66], [3.71, 0.24, 15.16], [5.19, 2.65, 15.66], [5.19, 3.59, 16.01], [3.71, 0.89, 17.1], [3.71, 1.83, 17.45], [5.19, 4.24, 17.95], [3.71, 3.1, 18.44], [5.19, 0.86, 19.55], [3.71, 2.0, 20.04], [5.19, 4.07, 20.54], [5.19, 3.13, 20.89], [3.71, 1.37, 21.98], [3.71, 0.42, 22.29], [5.19, 2.5, 22.83], [3.72, 3.64, 23.33], [5.2, 1.42, 24.43], [3.72, 0.22, 24.82], [5.21, 2.77, 25.47], [5.23, 3.69, 25.85], [3.71, 5.08, 7.27], [3.71, 6.04, 7.43], [5.19, 8.73, 8.26], [3.71, 7.52, 8.64], [5.19, 5.33, 9.82], [3.71, 6.48, 10.26], [5.19, 8.54, 10.79], [5.19, 7.6, 11.12], [3.71, 5.83, 12.22], [3.71, 4.89, 12.57], [5.19, 6.96, 13.07], [3.71, 8.09, 13.56], [5.19, 5.85, 14.66], [3.71, 4.72, 15.16], [5.19, 7.13, 15.66], [5.19, 8.07, 16.01], [3.71, 5.37, 17.1], [3.71, 6.31, 17.45], [5.19, 8.72, 17.95], [3.71, 7.58, 18.44], [5.19, 5.34, 19.55], [3.71, 6.48, 20.04], [5.19, 8.55, 20.54], [5.19, 7.61, 20.89], [3.71, 5.82, 21.99], [3.71, 4.88, 22.34], [5.19, 6.93, 22.85], [3.71, 8.09, 23.28], [5.22, 5.85, 24.46], [3.71, 4.71, 24.95], [5.18, 7.33, 25.62], [5.19, 8.3, 25.76], [6.68, 0.6, 7.27], [6.68, 1.56, 7.43], [8.16, 4.25, 8.26], [6.68, 3.04, 8.64], [8.16, 0.85, 9.82], [6.68, 2.0, 10.26], [8.16, 4.06, 10.79], [8.16, 3.12, 11.12], [6.68, 1.35, 12.22], [6.68, 0.41, 12.57], [8.16, 2.48, 13.07], [6.68, 3.61, 13.56], [8.16, 1.37, 14.66], [6.68, 0.24, 15.16], [8.16, 2.65, 15.66], [8.16, 3.59, 16.01], [6.68, 0.89, 17.1], [6.68, 1.83, 17.45], [8.16, 4.24, 17.95], [6.68, 3.1, 18.44], [8.16, 0.86, 19.55], [6.68, 2.0, 20.04], [8.16, 4.07, 20.54], [8.16, 3.13, 20.89], [6.68, 1.36, 21.98], [6.68, 0.42, 22.29], [8.17, 2.49, 22.82], [6.68, 3.61, 23.3], [8.16, 1.41, 24.42], [6.67, 0.22, 24.85], [8.18, 2.79, 25.43], [8.17, 3.71, 25.82], [6.68, 5.08, 7.27], [6.68, 6.04, 7.43], [8.16, 8.73, 8.26], [6.68, 7.52, 8.64], [8.16, 5.33, 9.82], [6.68, 6.48, 10.26], [8.16, 8.54, 10.79], [8.16, 7.6, 11.12], [6.68, 5.83, 12.22], [6.68, 4.89, 12.57], [8.16, 6.96, 13.07], [6.68, 8.09, 13.56], [8.16, 5.85, 14.66], [6.68, 4.72, 15.16], [8.16, 7.13, 15.66], [8.16, 8.07, 16.01], [6.68, 5.37, 17.1], [6.68, 6.31, 17.45], [8.16, 8.72, 17.95], [6.68, 7.58, 18.44], [8.16, 5.34, 19.55], [6.68, 6.48, 20.04], [8.16, 8.55, 20.54], [8.16, 7.61, 20.89], [6.68, 5.83, 21.99], [6.68, 4.89, 22.32], [8.16, 6.93, 22.87], [6.69, 8.07, 23.31], [8.16, 5.86, 24.49], [6.68, 4.67, 24.88], [8.17, 7.46, 25.96], [8.16, 8.44, 25.91], [6.43, 4.37, 40.74], [6.83, 1.79, 40.76], [3.14, 1.06, 40.36], [4.83, 2.77, 39.39], [6.58, 4.53, 38.33], [5.96, 0.91, 37.85], [3.3, 1.22, 37.68], [4.47, 8.37, 36.1], [7.7, 2.66, 35.98], [4.14, 2.07, 35.37], [5.85, 3.81, 34.45], [4.59, 8.53, 33.53], [6.97, 1.97, 32.91], [4.26, 2.23, 32.8], [5.41, 0.39, 31.2], [2.74, 0.72, 31.13], [5.08, 3.05, 30.49], [6.78, 4.79, 29.49], [5.48, 0.54, 28.55], [7.78, 2.79, 28.19], [5.2, 3.19, 28.01], [0.49, 1.39, 40.74], [0.89, 7.77, 40.76], [6.11, 7.03, 40.36], [7.8, 8.74, 39.39], [0.65, 1.54, 38.33], [0.02, 6.88, 37.85], [6.27, 7.19, 37.68], [7.43, 5.38, 36.1], [1.76, 8.64, 35.98], [7.11, 8.04, 35.37], [8.81, 0.82, 34.45], [7.55, 5.54, 33.53], [1.03, 7.94, 32.91], [7.23, 8.21, 32.8], [8.37, 6.36, 31.19], [5.7, 6.64, 31.06], [8.02, 0.04, 30.47], [0.89, 1.83, 29.47], [8.57, 6.39, 28.55], [1.84, 8.7, 28.32], [8.19, 0.2, 28.01], [3.46, 7.36, 40.74], [3.86, 4.78, 40.76], [0.17, 4.04, 40.36], [1.86, 5.75, 39.39], [3.62, 7.52, 38.33], [2.99, 3.9, 37.85], [0.33, 4.21, 37.68], [1.5, 2.39, 36.1], [4.73, 5.65, 35.98], [1.17, 5.06, 35.37], [2.88, 6.79, 34.45], [1.62, 2.55, 33.53], [4.0, 4.95, 32.91], [1.29, 5.22, 32.8], [2.43, 3.37, 31.24], [8.67, 3.69, 31.08], [2.16, 6.05, 30.59], [3.85, 7.8, 29.59], [2.58, 3.54, 28.58], [4.79, 5.83, 28.15], [2.26, 6.14, 28.17]], "largest_force_eV_per_A": 0.198}, "run_times": ["structure search with the learned potential PET-MAD and D3 (255 atoms): 761 s on 16 vCPUs (Intel Xeon).", "r²SCAN+rVV10 potentials and edges of a bulk crystal in our DFT code (16 atoms): 7 s on 16 vCPUs (Intel Xeon).", "HSE06 band edges of a bulk crystal in our DFT code (16 atoms): 7 s on 16 vCPUs (AMD EPYC).", "r²SCAN+rVV10 relaxation of a slab in our DFT code, 3 runs (63 to 255 atoms): 52 to 1,115 s each on 16 vCPUs (AMD EPYC).", "r²SCAN+rVV10 single point of a slab in our DFT code (255 atoms): 226 s on 60 vCPUs (AMD EPYC).", "r²SCAN+rVV10 single point of a slab in our DFT code, 2 runs (63 to 192 atoms): 77 to 141 s each on 16 vCPUs (AMD EPYC)."]}